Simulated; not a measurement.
{"material": "C2/c BiVO₄(010) on Fm-3m Rb₂PtCl₆(100)", "family": "junctions of semiconductors and insulators", "design": {"substrate": "Rb2PtCl6", "film": "BiVO4", "fit": 1}, "method": "One abrupt interface between two stoichiometric slabs in vacuum, at 0 K, with the film strained to the substrate. Indices are on the axes of each space group's standard setting. Each crystal was relaxed beforehand in r²SCAN+rVV10 in VASP. The learned potential PET-MAD ranked its faces and endings, and with D3 chose the arrangement, and but for magnetic metals and some other magnets set the film's thinning and inner displacements and each slab's far face, which DFT holds as they are. r²SCAN+rVV10 in our DFT code (PAW, 480 eV, dipole correction) relaxed up to 6 Å on each side of the interface, and the same atoms of each slab alone, for up to three pairs of endings. The values are those of the pair with the highest work of separation less the cost of its two cuts, which is the potential's less what the bare slabs gain in DFT. Band edges are those of the unstrained bulk crystals in HSE06, plus any spin–orbit shift, lined up by the atoms' potentials in each slab's middle, and followed to the interface along any field there. The spin–orbit shifts of BiVO₄ are HSE06's own, on that build. They're how far the whole zone's edges move, against the mean potential, when the coupling is turned on. The spin–orbit shifts of Rb₂PtCl₆ are from r²SCAN in VASP.", "check_against_measurements": {"summary": "The valence offsets were compared with published measurements on 103 pairs, whatever face was measured, and the conduction offsets on 40, many of them derived from measured gaps. They were 0.91 and 0.93 eV off (root mean square). Half of the valence offsets were within 0.38 eV, but 19 missed by over 1 eV, and the worst by 3.9 eV. Sorted afterwards, those with a face that is said to be made neutral by a partly filled plane, or with a warning of a field, did no better than predicting no change, and those with a gap of over 6 eV were about 1.2 eV off. The work and the dipole are unchecked. About a fifth of the library was added after this comparison: most of its magnets, ordered alloys and semimetals, every crystal of over 24 atoms, and those with Pr, Nd or a noble gas.", "properties": {"valence offset": {"bar": "missed, with a mean error in a change of 0.92 eV, against a bar of 0.35 and 1.76 for predicting no change", "least_change_taken_as_resolved": "0.95 eV"}, "conduction offset": {"bar": "missed, with a mean error in a change of 0.70 eV, against a bar of 0.35 and 1.42 for predicting no change", "least_change_taken_as_resolved": "0.95 eV"}}}, "known_limit": "Our DFT code often warns that a k-mesh, which is shifted off Γ, lacks the crystal's symmetry. For 107 bulk crystals with that warning, the HSE06 gaps were within 0.1 eV of VASP's. Its effect on the slabs is untested.", "warnings": ["Nothing tests how far the two crystals would react in time, or whether this interface could be grown. Other faces, endings or oxygen contents can give very different values."], "caution": "Some of these results are doubtful; see the notes after them.", "substrate": {"formula": "Rb2PtCl6", "space_group": "Fm-3m", "lattice_lengths_A": [9.836, 9.836, 9.836], "face": "(100)", "cells_in_the_ending": 1, "outer_planes_before_relaxing": "RbCl, PtCl₄ at 2.5 Å (the cut goes through a plane of Rb₂Cl₂, and leaves it partly filled, with RbCl)", "on_the_relaxed_bare_face": "each element's outermost atom lies at a depth of 0.0 Å for Cl, 0.3 Å for Rb and 2.3 Å for Pt", "hse06_gap_eV": 3.01, "r2scan_rvv10_gap_without_spin_orbit_coupling_eV": 2.03, "spin_orbit_coupling_included": true, "bare_ionisation_energy_eV": 6.34, "bare_electron_affinity_eV": 3.33}, "film": {"formula": "BiVO4", "space_group": "C2/c", "lattice_lengths_A": [7.231, 11.564, 5.11], "face": "(010)", "cells_in_the_ending": 1, "outer_planes_before_relaxing": "O₂, BiV at 0.9 Å, O₂ at 1.8 Å, O₂ at 2.9 Å", "on_the_relaxed_bare_face": "each element's outermost atom lies at a depth of 0.0 Å for O, 1.0 Å for V and 1.0 Å for Bi", "note": "The lattice lengths are the unstrained crystal's, and the bare levels the strained film's.", "hse06_gap_eV": 3.01, "r2scan_rvv10_gap_without_spin_orbit_coupling_eV": 2.34, "spin_orbit_coupling_included": true, "bare_ionisation_energy_eV": 7.83, "bare_electron_affinity_eV": 4.82}, "fit": "2 cells of BiVO₄(010) on 1 of Rb₂PtCl₆(100), with [100] along [011], in 48.4 Å² and 132 atoms; the film is strained by −3.8% and −3.9% in the plane and +4.3% along its normal", "values": {"valence_offset_eV": -0.77, "conduction_offset_eV": -0.77, "work_of_separation_J_per_m2": 0.25, "shortest_distance_across_A": 2.85, "interface_dipole_eV": 0.72, "alignment": "staggered (type II), with the lower conduction edge in BiVO₄ and the higher valence edge in Rb₂PtCl₆"}, "standard_errors": {"valence_offset_eV": 0.02, "conduction_offset_eV": 0.02, "interface_dipole_eV": 0.03, "shortest_distance_across_A": 0.03}, "definitions": {"valence_offset_eV": "The film's valence edge less the substrate's.", "conduction_offset_eV": "The film's conduction edge less the substrate's.", "work_of_separation_J_per_m2": "The energy to part the interface into two relaxed slabs, with the film still strained.", "shortest_distance_across_A": "The shortest distance between an atom of the substrate and one of the film.", "interface_dipole_eV": "How far joining raises the film's levels against the substrate's, from where a common vacuum level puts them.", "standard_errors": "Rough allowances for tied endings, a field in a slab, charge in r²SCAN's bands or a semimetal's gap on the k-mesh. They aren't statistical, and leave out the method's own error."}, "search": ["the learned potential PET-MAD, with D3's dispersion, relaxed 32 placings of 2 pairs of endings, and has a work of separation of 0.25 J/m² for this one", "Rb₂PtCl₆ ends, before relaxing and in one cell of its face, in RbCl, PtCl₄ at 2.5 Å (the cut goes through a plane of Rb₂Cl₂, and leaves it partly filled, with RbCl)", "BiVO₄ ends, before relaxing and in one cell of its face, in O₂, BiV at 0.9 Å, O₂ at 1.8 Å, O₂ at 2.9 Å"], "other_endings": ["in the same DFT with BiVO₄ ending in another arrangement of the same planes, which ranks 0.01 J/m² behind: valence offset −0.72 eV, conduction offset −0.73 eV, dipole +0.79 eV and work of separation 0.24 J/m², with a bare ionisation energy of 7.85 eV for BiVO₄ and O–Rb nearest across (its joined cell's furthest atom, of Rb, moved 0.37 Å)", "another pair of endings ties with the first, in this ranking or in the potential's alone, so its values could have come first"], "bonding": "shortest distance across 2.85 Å (O–Rb, the film's atom first); contacts within 1.17 times their covalent radii and 0.7 Å of both atoms' shortest: O–Rb 4.1 per nm² at 2.85–3.07 Å", "structure": {"cell_A": [[6.955, 0.0, 0.0], [0.0, 6.955, 0.0], [0.0, 0.0, 57.6]], "symbols": "Rb Cl Pt Cl Cl Cl Cl Cl Rb Rb Cl Pt Cl Cl Cl Cl Cl Rb Rb Cl Pt Cl Cl Cl Cl Cl Rb Rb Cl Pt Cl Cl Cl Cl Cl Rb O O Bi V O O O O V Bi O O O O Bi V O O O O V Bi O O O O Bi V O O O O V Bi O O O O Bi V O O O O V Bi O O O O Bi V O O O O V Bi O O O O Bi V O O O O V Bi O O O O Bi V O O O O V Bi O O O O Bi V O O O O V Bi O O", "substrate_atoms": 36, "positions_from_the_learned_potential_A": [[3.47, 6.95, 6.83], [3.47, 3.47, 6.51], [3.48, 3.47, 8.87], [1.81, 5.11, 8.89], [5.14, 1.83, 8.89], [1.82, 1.82, 8.9], [5.14, 5.12, 8.89], [3.48, 3.47, 11.2], [0.0, 3.47, 11.35], [3.48, 6.95, 11.41], [6.95, 6.95, 11.52], [0.0, 0.0, 13.86], [5.31, 1.65, 13.86], [1.65, 5.31, 13.86], [5.31, 5.31, 13.86], [1.65, 1.65, 13.86], [0.0, 0.0, 16.19], [3.48, 0.0, 16.32], [0.0, 3.48, 16.32], [3.48, 3.48, 16.44], [3.48, 3.48, 18.78], [1.83, 5.13, 18.78], [5.13, 1.83, 18.78], [1.83, 1.83, 18.78], [5.13, 5.13, 18.78], [3.47, 3.48, 21.11], [0.0, 3.48, 21.26], [3.47, 6.95, 21.31], [0.02, 0.0, 21.42], [6.93, 0.0, 23.75], [5.27, 1.65, 23.67], [1.63, 5.31, 23.75], [5.27, 5.31, 23.68], [1.64, 1.64, 23.76], [6.82, 6.95, 26.1], [6.88, 3.46, 25.82], [6.03, 4.32, 51.08], [3.16, 3.49, 51.09], [6.35, 2.17, 50.11], [6.34, 5.64, 50.13], [4.91, 6.0, 49.18], [4.32, 1.8, 49.2], [6.0, 3.51, 48.17], [3.21, 4.29, 48.18], [4.61, 3.91, 47.23], [4.61, 0.43, 47.23], [5.01, 5.25, 46.28], [4.21, 2.57, 46.27], [5.98, 0.81, 45.14], [6.72, 3.53, 45.13], [6.35, 5.65, 44.17], [6.35, 2.17, 44.17], [4.98, 2.53, 43.2], [0.75, 1.8, 43.21], [5.97, 0.06, 42.13], [6.72, 4.27, 42.13], [4.61, 0.43, 41.17], [4.61, 3.91, 41.16], [4.98, 1.79, 40.21], [0.77, 2.55, 40.2], [5.98, 4.29, 39.11], [3.24, 3.53, 39.1], [6.35, 2.17, 38.14], [6.35, 5.65, 38.14], [4.98, 6.01, 37.17], [4.23, 1.8, 37.17], [5.97, 3.54, 36.1], [3.24, 4.27, 36.1], [4.61, 3.91, 35.14], [4.61, 0.43, 35.13], [4.98, 5.27, 34.17], [4.25, 2.55, 34.16], [5.94, 0.87, 33.01], [6.76, 3.53, 33.0], [6.39, 5.63, 32.11], [6.37, 2.17, 32.04], [4.96, 2.46, 31.08], [0.79, 1.64, 31.14], [6.07, 6.86, 29.83], [6.71, 4.09, 30.29], [4.54, 0.44, 29.13], [4.63, 3.89, 29.26], [4.7, 1.87, 28.22], [0.7, 2.36, 28.33], [2.55, 0.84, 51.08], [6.64, 0.02, 51.09], [2.87, 5.65, 50.11], [2.87, 2.17, 50.13], [1.43, 2.53, 49.18], [0.84, 5.28, 49.2], [2.53, 0.04, 48.17], [6.69, 0.81, 48.18], [1.13, 0.43, 47.23], [1.13, 3.91, 47.23], [1.53, 1.77, 46.28], [0.74, 6.05, 46.27], [2.51, 4.29, 45.14], [3.24, 0.06, 45.13], [2.87, 2.17, 44.17], [2.87, 5.65, 44.17], [1.5, 6.01, 43.2], [4.23, 5.28, 43.21], [2.49, 3.54, 42.13], [3.24, 0.8, 42.13], [1.13, 3.91, 41.17], [1.13, 0.43, 41.16], [1.5, 5.27, 40.21], [4.25, 6.03, 40.2], [2.51, 0.81, 39.11], [6.72, 0.06, 39.1], [2.87, 5.65, 38.14], [2.87, 2.17, 38.14], [1.5, 2.53, 37.17], [0.75, 5.28, 37.17], [2.49, 0.06, 36.1], [6.72, 0.8, 36.1], [1.13, 0.43, 35.14], [1.13, 3.91, 35.13], [1.5, 1.79, 34.17], [0.77, 6.03, 34.16], [2.48, 4.31, 33.05], [3.26, 0.02, 33.04], [2.88, 2.1, 32.07], [2.89, 5.62, 32.08], [1.51, 5.91, 31.09], [4.31, 5.17, 31.2], [2.64, 3.44, 30.05], [3.21, 0.7, 30.24], [1.1, 3.7, 29.25], [1.18, 0.21, 29.09], [1.23, 4.96, 28.18], [3.96, 6.16, 28.19]], "relaxed_positions_A": [[3.47, 6.95, 6.83], [3.47, 3.47, 6.51], [3.48, 3.47, 8.87], [1.81, 5.11, 8.89], [5.14, 1.83, 8.89], [1.82, 1.82, 8.9], [5.14, 5.12, 8.89], [3.48, 3.47, 11.2], [0.0, 3.47, 11.35], [3.48, 6.95, 11.41], [6.95, 6.95, 11.52], [0.0, 0.0, 13.86], [5.31, 1.65, 13.86], [1.65, 5.31, 13.86], [5.31, 5.31, 13.86], [1.65, 1.65, 13.86], [0.0, 0.0, 16.19], [3.48, 0.0, 16.32], [0.0, 3.48, 16.32], [3.48, 3.48, 16.44], [3.48, 3.48, 18.78], [1.83, 5.13, 18.78], [5.13, 1.83, 18.78], [1.83, 1.83, 18.78], [5.13, 5.13, 18.78], [3.47, 3.48, 21.11], [0.01, 3.48, 21.25], [3.47, 6.95, 21.29], [0.03, -0.0, 21.43], [6.94, 0.0, 23.75], [5.28, 1.64, 23.67], [1.64, 5.32, 23.76], [5.28, 5.32, 23.68], [1.65, 1.64, 23.75], [6.82, 6.96, 26.11], [6.9, 3.46, 25.79], [6.02, 4.34, 51.07], [3.16, 3.52, 51.07], [6.35, 2.19, 50.09], [6.34, 5.66, 50.11], [4.9, 6.02, 49.16], [4.31, 1.82, 49.18], [6.0, 3.54, 48.16], [3.21, 4.31, 48.16], [4.61, 3.93, 47.22], [4.61, 0.45, 47.21], [5.01, 5.27, 46.26], [4.21, 2.59, 46.26], [5.98, 0.83, 45.12], [6.72, 3.55, 45.11], [6.34, 5.67, 44.16], [6.34, 2.19, 44.15], [4.98, 2.56, 43.19], [0.75, 1.82, 43.19], [5.97, 0.09, 42.11], [6.72, 4.29, 42.11], [4.61, 0.45, 41.15], [4.61, 3.93, 41.15], [4.98, 1.82, 40.19], [0.77, 2.57, 40.18], [5.98, 4.31, 39.09], [3.24, 3.55, 39.08], [6.34, 2.19, 38.13], [6.34, 5.67, 38.12], [4.98, 6.03, 37.15], [4.23, 1.82, 37.16], [5.97, 3.56, 36.08], [3.24, 4.29, 36.08], [4.61, 3.93, 35.12], [4.61, 0.45, 35.11], [4.98, 5.29, 34.16], [4.24, 2.57, 34.15], [5.94, 0.89, 32.99], [6.75, 3.56, 32.98], [6.39, 5.64, 32.08], [6.38, 2.19, 32.0], [4.97, 2.45, 31.03], [0.8, 1.64, 31.13], [6.08, 6.84, 29.77], [6.72, 4.07, 30.3], [4.54, 0.44, 29.1], [4.65, 3.9, 29.23], [4.67, 1.88, 28.2], [0.67, 2.35, 28.32], [2.55, 0.86, 51.07], [6.64, 0.04, 51.07], [2.87, 5.67, 50.09], [2.86, 2.19, 50.11], [1.43, 2.55, 49.16], [0.84, 5.3, 49.18], [2.52, 0.06, 48.16], [6.69, 0.84, 48.16], [1.13, 0.45, 47.22], [1.13, 3.93, 47.21], [1.53, 1.8, 46.26], [0.73, 6.07, 46.26], [2.5, 4.31, 45.12], [3.24, 0.08, 45.11], [2.87, 2.19, 44.16], [2.87, 5.67, 44.15], [1.5, 6.03, 43.19], [4.23, 5.3, 43.19], [2.49, 3.56, 42.11], [3.24, 0.82, 42.11], [1.13, 3.93, 41.15], [1.13, 0.45, 41.15], [1.5, 5.29, 40.19], [4.24, 6.05, 40.18], [2.5, 0.83, 39.09], [6.72, 0.08, 39.08], [2.87, 5.67, 38.13], [2.87, 2.19, 38.12], [1.5, 2.56, 37.15], [0.75, 5.3, 37.16], [2.49, 0.09, 36.08], [6.72, 0.82, 36.08], [1.13, 0.45, 35.12], [1.13, 3.93, 35.11], [1.5, 1.82, 34.16], [0.77, 6.05, 34.15], [2.48, 4.33, 33.03], [3.25, 0.04, 33.01], [2.9, 2.1, 32.04], [2.9, 5.63, 32.05], [1.51, 5.9, 31.05], [4.32, 5.15, 31.18], [2.65, 3.42, 30.0], [3.23, 0.67, 30.25], [1.09, 3.69, 29.24], [1.19, 0.19, 29.06], [1.2, 4.95, 28.17], [3.93, 6.17, 28.17]], "largest_force_eV_per_A": 0.073}, "notes_on_the_results": {"warnings": ["Rb₂PtCl₆'s bare levels, and so the dipole, are those of its partly filled plane, and may be far from a real surface's. So may the line-up, where the crystals hardly bond.", "In the slab of BiVO₄, the elements' potentials have shifted from the bulk's by amounts that differ by 0.30 eV, and their mean places its edges.", "The comparison with measurements had no search of the whole zone, and took every spin–orbit shift from r²SCAN, so it doesn't test how the edges of BiVO₄ are found here."]}, "run_times": ["structure search with the learned potential PET-MAD and D3 (132 atoms): 238 s on 16 vCPUs (Intel Xeon).", "r²SCAN+rVV10 potentials and edges of a bulk crystal in our DFT code, 2 runs (9 to 12 atoms): 7 to 17 s each on 16 vCPUs (AMD EPYC, Intel Xeon).", "HSE06 band edges of a bulk crystal in our DFT code, 2 runs (9 to 12 atoms): 9 to 14 s each on 16 vCPUs (AMD EPYC).", "r²SCAN+rVV10 relaxation of a slab in our DFT code, 5 runs (36 to 132 atoms): 49 to 260 s each on 16 vCPUs (Intel Xeon).", "r²SCAN+rVV10 single point of a slab in our DFT code, 5 runs (36 to 132 atoms): 44 to 400 s each on 16 vCPUs (Intel Xeon).", "HSE06 band edges of Rb₂PtCl₆, at listed points and over the zone, in our DFT code (9 atoms): 16 s on 16 vCPUs (AMD EPYC).", "HSE06 band edges of BiVO₄, at listed points and over the zone, in our DFT code (12 atoms): 19 s on 16 vCPUs (AMD EPYC).", "HSE06 band edges of BiVO₄ over the zone, without and with spin–orbit coupling, each started from r²SCAN, in our DFT code (12 atoms): 292 s on 16 vCPUs (Intel Xeon)."]}